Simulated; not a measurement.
{"material": "amorphous Si₅₉Sc₂₄Ta₁₂Sr₅ oxynitride with 8% N", "family": "silicate, aluminate and oxynitride glasses", "design": {"Al": 0, "Mg": 0, "Sr": 5, "La": 0, "Y": 0, "Sc": 24, "Ta": 12, "Ti": 0, "nitrogen": 8}, "nominal_atomic_percent": {"Si": 20.94, "Sc": 8.52, "Ta": 4.26, "Sr": 1.77, "O": 59.34, "N": 5.16}, "method": "One small cell of this glass, which a learned potential quenched from the melt. r²SCAN in the DFT code relaxed the atoms without spin, in a cell whose volume the potential had set, and HSE06 was run on the result. A gap lies between a cell's highest filled and lowest empty levels at Γ, so tail and defect states count. The formation energy is from the elements' crystals and O₂ and N₂ molecules, with no correction. The quench is many orders of magnitude faster than any real melt's, and the glass has no hydrogen or pores, so a deposited film may be denser or lighter. This composition may crystallise, unmix or lose nitrogen when it is really melted.", "check_against_measurements": "None of these values has been checked against measurements.", "atoms_in_the_cell": {"N": 4, "O": 48, "Sc": 7, "Si": 17, "Sr": 2, "Ta": 3}, "shows_crystalline_order": false, "formation_energy_ev_per_atom": -2.94, "r2scan_gap_ev": 3.479, "hse06_gap_ev": 4.492, "relaxation": {"converged": true, "steps": 10, "energy_change_ev": -0.177, "largest_force_left_ev_per_angstrom": 0.043}, "structure_from_the_learned_potential": {"cubic_cell_side_angstrom": 10.46, "positions_angstrom": {"N": [[3.237, 3.905, 1.116], [3.056, 2.533, 7.225], [2.893, 10.077, 7.852], [5.118, 4.379, 8.109]], "O": [[5.532, 9.429, 7.794], [8.818, 10.127, 6.067], [1.77, 5.787, 4.362], [10.214, 4.343, 5.16], [3.802, 5.652, 6.004], [1.046, 7.468, 9.98], [6.375, 7.464, 0.538], [3.324, 7.582, 7.742], [6.663, 9.866, 10.164], [8.052, 8.671, 8.048], [7.537, 0.751, 8.067], [0.991, 0.841, 6.862], [1.839, 1.868, 9.373], [3.367, 7.981, 4.706], [0.287, 4.448, 0.207], [6.259, 0.339, 4.333], [4.015, 5.75, 3.241], [8.934, 7.991, 10.337], [10.21, 2.024, 1.041], [0.67, 4.142, 2.69], [8.694, 8.4, 3.37], [5.151, 2.162, 1.751], [4.259, 8.739, 9.972], [2.655, 5.372, 8.456], [10.022, 2.937, 8.151], [10.045, 0.022, 2.51], [2.028, 3.067, 4.671], [5.284, 9.451, 1.936], [8.487, 6.07, 1.335], [0.168, 8.425, 7.12], [2.095, 0.788, 1.519], [0.089, 5.334, 7.729], [0.344, 8.087, 1.883], [3.358, 0.345, 4.926], [4.707, 1.884, 9.288], [5.373, 2.089, 6.556], [5.554, 6.678, 7.834], [8.674, 3.686, 2.125], [0.695, 9.016, 4.423], [7.484, 5.753, 9.409], [6.313, 4.755, 1.976], [7.628, 4.943, 7.034], [8.576, 2.406, 6.123], [8.55, 7.429, 5.774], [0.149, 10.012, 0.049], [6.299, 7.883, 4.332], [4.64, 3.203, 4.179], [7.944, 5.813, 3.827]], "Sc": [[1.237, 3.874, 8.979], [7.051, 1.047, 5.96], [1.266, 6.962, 8.098], [9.543, 1.12, 7.408], [1.929, 9.491, 5.884], [3.479, 1.931, 0.481], [4.971, 9.27, 3.969]], "Si": [[7.825, 5.069, 2.394], [7.809, 7.383, 4.322], [10.2, 8.976, 3.161], [10.445, 8.399, 0.287], [2.236, 1.151, 7.944], [9.043, 8.644, 6.722], [4.666, 2.749, 7.946], [6.951, 9.784, 8.537], [4.064, 5.862, 7.636], [0.533, 0.613, 1.268], [4.027, 8.981, 8.349], [3.335, 6.347, 4.606], [6.504, 5.39, 8.143], [5.568, 8.867, 0.475], [1.079, 4.307, 4.257], [7.808, 6.839, 0.106], [10.192, 3.588, 1.456]], "Sr": [[1.992, 6.029, 1.444], [7.165, 0.853, 2.087]], "Ta": [[4.644, 3.93, 2.366], [9.31, 4.137, 6.8], [3.598, 2.153, 5.331]]}}, "structure_relaxed_by_dft": {"cubic_cell_side_angstrom": 10.46, "positions_angstrom": {"N": [[3.337, 3.884, 1.137], [3.001, 2.573, 7.293], [2.868, 10.072, 7.886], [5.104, 4.377, 8.119]], "O": [[5.516, 9.457, 7.788], [8.822, 10.122, 6.031], [1.764, 5.808, 4.397], [10.122, 4.416, 5.089], [3.783, 5.655, 6.029], [1.08, 7.483, 9.986], [6.412, 7.45, 0.529], [3.328, 7.581, 7.737], [6.688, 9.854, 10.135], [8.038, 8.684, 8.009], [7.523, 0.769, 8.025], [0.988, 0.829, 6.867], [1.783, 1.864, 9.396], [3.374, 7.984, 4.705], [0.345, 4.406, 0.198], [6.26, 0.333, 4.321], [4.03, 5.721, 3.282], [8.963, 7.982, 10.296], [10.229, 2.02, 1.072], [0.737, 4.152, 2.685], [8.678, 8.404, 3.345], [5.161, 2.125, 1.816], [4.286, 8.725, 9.975], [2.654, 5.388, 8.497], [10.022, 2.968, 8.071], [10.061, 0.015, 2.533], [1.919, 3.076, 4.753], [5.326, 9.449, 1.915], [8.537, 6.078, 1.314], [0.159, 8.402, 7.124], [2.11, 0.777, 1.537], [0.097, 5.355, 7.681], [0.35, 8.08, 1.887], [3.307, 0.357, 4.952], [4.685, 1.878, 9.316], [5.292, 2.057, 6.575], [5.557, 6.681, 7.861], [8.737, 3.717, 2.152], [0.674, 8.98, 4.437], [7.506, 5.735, 9.396], [6.358, 4.724, 1.902], [7.607, 4.923, 7.037], [8.542, 2.426, 6.091], [8.547, 7.424, 5.75], [0.157, 10.007, 0.075], [6.285, 7.889, 4.332], [4.56, 3.159, 4.221], [7.912, 5.83, 3.793]], "Sc": [[1.264, 3.845, 8.919], [6.982, 1.088, 5.952], [1.284, 6.973, 8.107], [9.519, 1.14, 7.317], [1.911, 9.505, 5.89], [3.521, 1.92, 0.531], [4.978, 9.275, 3.954]], "Si": [[7.847, 5.079, 2.361], [7.797, 7.393, 4.302], [10.198, 8.965, 3.166], [0.002, 8.397, 0.294], [2.213, 1.146, 7.979], [9.047, 8.645, 6.693], [4.625, 2.745, 7.975], [6.946, 9.8, 8.503], [4.067, 5.858, 7.652], [0.556, 0.61, 1.293], [4.023, 8.986, 8.352], [3.346, 6.347, 4.623], [6.488, 5.379, 8.157], [5.61, 8.853, 0.455], [1.053, 4.349, 4.272], [7.84, 6.83, 0.081], [10.243, 3.584, 1.471]], "Sr": [[2.077, 6.007, 1.414], [7.159, 0.827, 2.083]], "Ta": [[4.695, 3.902, 2.399], [9.305, 4.187, 6.771], [3.5, 2.169, 5.374]]}}, "run_times": ["a learned potential's quench at 7 K/ps in LAMMPS, 4 melts to a run, 4 runs (400 atoms): 2,706 to 3,769 s each on 4 vCPUs (AMD EPYC, Intel Xeon).", "a learned potential's quench of 6 small cells in LAMMPS (81 atoms): 255 s on 4 vCPUs (AMD EPYC).", "r²SCAN relaxation, 6 runs (77 to 82 atoms): 57 to 88 s each on 16 vCPUs (Intel Xeon).", "r²SCAN single point, 6 runs (77 to 82 atoms): 6 to 17 s each on 16 vCPUs (AMD EPYC, Intel Xeon).", "HSE06 single point, 6 runs (77 to 82 atoms): 25 to 49 s each on 16 vCPUs (Intel Xeon)."]}